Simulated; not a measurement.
{"material": "P2₁/c MoO₂(010) on C2/m In₂Ge₂O₇(110)", "family": "metals on semiconductors and insulators", "design": {"substrate": "In2Ge2O7", "film": "MoO2", "fit": 1}, "method": "One abrupt interface between two stoichiometric slabs in vacuum, at 0 K, with the film strained to the substrate. Indices are on the axes of each space group's standard setting. Each crystal was relaxed beforehand in r²SCAN+rVV10 in VASP. The learned potential PET-MAD ranked its faces and endings, and with D3 chose the arrangement, and but for magnetic metals and some other magnets set the film's thinning and inner displacements and each slab's far face, which DFT holds as they are. r²SCAN+rVV10 in our DFT code (PAW, 480 eV, dipole correction) relaxed up to 6 Å on each side of the interface, and the same atoms of each slab alone, for up to three pairs of endings. The values are those of the pair with the highest work of separation less the cost of its two cuts, which is the potential's less what the bare slabs gain in DFT. Band edges are those of the unstrained bulk crystals in HSE06, plus any spin–orbit shift from r²SCAN in VASP, lined up by the atoms' potentials in each slab's middle, and followed to the interface along any field there.", "check_against_measurements": {"summary": "The barriers were compared with published measurements on 249 pairs, whatever face was measured and with a pair's two barriers related by its measured gap, and were 0.45 eV off for electrons and 0.53 for holes (root mean square), with the largest misses on wide gaps. Their differences between two substrates under one metal beat predicting none, though for electrons only narrowly without the gaps of over 5 eV, but those between two metals on one substrate didn't: they were 0.44 eV off against 0.38, though 70% of those measured at 0.2 eV or more had the right sign. The works were compared with those of 62 pairs, mostly from liquid drops on ceramics or glass and then raised by 28% (the median by which the solid metals' calculated surface energies exceed their liquids' measured surface tensions), and were 0.76 J/m² too high on average, most of all on nitrides, SiC and diamond, and their differences were worse than predicting none (1.04 against 0.54 J/m²). The dipole is unchecked. Where two metals' barriers were calculated to differ by 0.65 eV or more, the measured difference was typically a third of that, so a ranking of metals is the calculation's, and may not hold in real contacts. The 25 electron barriers that were calculated at 0.6 eV or less, with 1.5 eV or more for holes, were 0.5 eV too low on average. About a fifth of the library was added after this comparison: most of its magnets, ordered alloys and semimetals, every crystal of over 24 atoms, and those with Pr, Nd or a noble gas. Eleven electron barriers with those metals, seven of them Cr's, were then 0.77 eV off, or 0.43 without Cr on BN, which was 2.2 eV too low. Three more were stopped unfinished.", "properties": {"electron barrier": {"bar": "missed, with an error in a change of substrate of 0.63 eV, against a bar of 0.40 and 1.31 for predicting no change", "least_change_taken_as_resolved": "0.65 eV"}, "hole barrier": {"bar": "missed, with an error in a change of substrate of 0.80 eV, against a bar of 0.40 and 1.71 for predicting no change", "least_change_taken_as_resolved": "0.8 eV"}}, "failed": {"a barrier's change between two metals on one substrate": "an error of 0.44 eV, against a bar of 0.40 and 0.38 for predicting no change", "work of separation": "an error in a change of 1.04 J/m², against a bar of 0.45 and 0.54 for predicting no change"}}, "known_limit": "Against measurements of liquid metals on crystals with a gap, this method's works of separation did worse than predicting no change. They are those of ideal, clean faces, and can be many times the measured ones, above all on diamond, SiC and nitrides.", "warnings": ["MoO₂ is taken to have no magnetic order, and so has no spin here, whether or not r²SCAN would give it a moment.", "Nothing tests how far the two crystals would react in time, or whether this interface could be grown. Other faces, endings or oxygen contents can give very different values."], "caution": "Some of these results are doubtful; see the notes after them.", "substrate": {"formula": "In2Ge2O7", "space_group": "C2/m", "lattice_lengths_A": [6.693, 8.808, 4.938], "face": "(110)", "cells_in_the_ending": 1, "outer_planes_before_relaxing": "O₂, In at 0.5 Å, Ge at 0.9 Å, O at 1.8 Å", "on_the_relaxed_bare_face": "each element's outermost atom lies at a depth of 0.0 Å for O, 0.8 Å for In and 1.0 Å for Ge", "hse06_gap_eV": 3.88, "r2scan_rvv10_gap_without_spin_orbit_coupling_eV": 2.72, "spin_orbit_coupling_included": true, "bare_ionisation_energy_eV": 8.88, "bare_electron_affinity_eV": 5.01}, "film": {"formula": "MoO2", "space_group": "P2_1/c", "lattice_lengths_A": [5.534, 4.865, 5.636], "face": "(010)", "cells_in_the_ending": 1, "outer_planes_before_relaxing": "O₂, Mo₂ at 1.1 Å, O₂ at 2.1 Å, O₂ at 2.5 Å", "on_the_relaxed_bare_face": "each element's outermost atom lies at a depth of 0.0 Å for O and 1.3 Å for Mo", "note": "The lattice lengths are the unstrained crystal's, and the bare levels the strained film's.", "bare_work_function_eV": 6.16}, "fit": "3 cells of MoO₂(010) on 3 of In₂Ge₂O₇(110), with [101] along [1-10], in 81.3 Å² and 222 atoms; the film is strained by +2.4% and −1.8% in the plane and −0.5% along its normal", "values": {"electron_barrier_eV": 0.07, "hole_barrier_eV": 3.8, "work_of_separation_J_per_m2": 1.77, "shortest_distance_across_A": 1.87, "interface_dipole_eV": 1.08}, "standard_errors": {"electron_barrier_eV": 0.2, "hole_barrier_eV": 0.2, "interface_dipole_eV": 0.2}, "definitions": {"electron_barrier_eV": "The substrate's conduction edge less the Fermi level.", "hole_barrier_eV": "The Fermi level less the substrate's valence edge.", "work_of_separation_J_per_m2": "The energy to part the interface into two relaxed slabs, with the film still strained.", "shortest_distance_across_A": "The shortest distance between an atom of the substrate and one of the film.", "interface_dipole_eV": "How far joining raises the film's levels against the substrate's, from where a common vacuum level puts them.", "standard_errors": "Rough allowances for tied endings, a field in a slab, charge in r²SCAN's bands or a semimetal's gap on the k-mesh. They aren't statistical, and leave out the method's own error."}, "search": ["the learned potential PET-MAD, with D3's dispersion, relaxed 32 placings, and has a work of separation of 1.57 J/m² for this one", "In₂Ge₂O₇ ends, before relaxing and in one cell of its face, in O₂, In at 0.5 Å, Ge at 0.9 Å, O at 1.8 Å", "MoO₂ ends, before relaxing and in one cell of its face, in O₂, Mo₂ at 1.1 Å, O₂ at 2.1 Å, O₂ at 2.5 Å"], "other_endings": [], "bonding": "shortest distance across 1.87 Å (O–Ge, the film's atom first); contacts within 1.17 times their covalent radii and 0.7 Å of both atoms' shortest: O–Ge 2.5 per nm² at 1.87–1.92 Å, Mo–O 7.4 per nm² at 1.89–2.39 Å, O–In 3.7 per nm² at 2.02–2.13 Å", "structure": {"cell_A": [[-0.714, 5.485, 0.0], [-14.815, 0.0, 0.0], [0.0, 0.0, 46.08]], "symbols": "O O In Ge O O O Ge In O O O O In Ge O O O Ge In O O O O In Ge O O O Ge In O O O O In Ge O O O Ge In O O O O In Ge O O O Ge In O O O O In Ge O O O Ge In O O O O In Ge O O O Ge In O O O O In Ge O O O Ge In O O O O In Ge O O O Ge In O O O O In Ge O O O Ge In O O O O In Ge O O O Ge In O O O O In Ge O O O Ge In O O O O Mo Mo O O O O Mo Mo O O O O Mo Mo O O O O Mo Mo O O O O Mo Mo O O O O Mo Mo O O O O Mo Mo O O O O Mo Mo O O O O Mo Mo O O O O Mo Mo O O O O Mo Mo O O O O Mo Mo O O O O Mo Mo O O O O Mo Mo O O O O Mo Mo O O", "substrate_atoms": 132, "positions_from_the_learned_potential_A": [[-10.05, 2.61, 6.59], [-6.91, 0.14, 6.85], [-8.62, 3.89, 7.37], [-6.08, 1.52, 7.57], [-7.25, 2.59, 8.4], [-4.97, 0.96, 8.81], [-9.26, 4.07, 9.34], [-10.19, 5.36, 10.09], [-7.81, 2.87, 10.47], [-8.54, 0.97, 11.09], [-6.65, 4.68, 10.89], [-9.01, 3.91, 11.96], [-6.37, 2.07, 11.98], [-7.08, 0.14, 12.5], [-5.4, 3.22, 12.88], [-6.37, 4.42, 13.72], [-9.55, 2.31, 14.11], [-7.79, 0.2, 14.5], [-8.76, 1.39, 15.35], [-7.08, 4.48, 15.72], [-7.79, 2.55, 16.25], [-5.15, 0.71, 16.26], [-7.58, 0.01, 17.21], [-5.66, 3.66, 17.23], [-6.37, 1.73, 17.75], [-9.63, 4.81, 18.13], [-9.88, 0.53, 18.97], [-8.84, 3.9, 19.36], [-7.07, 1.78, 19.75], [-8.04, 2.98, 20.6], [-5.65, 0.58, 20.97], [-7.07, 4.14, 21.5], [-9.38, 2.3, 21.51], [-6.82, 1.53, 22.67], [-9.83, 5.25, 22.35], [-5.6, 3.36, 22.9], [-8.25, 0.84, 23.42], [-9.21, 2.07, 24.25], [-8.45, 5.11, 24.62], [-5.8, 4.31, 24.79], [-7.1, 5.13, 25.7], [-10.21, 2.4, 26.06], [-6.49, 1.15, 26.62], [-6.8, 4.04, 27.05], [-5.11, 2.61, 6.59], [-1.97, 0.14, 6.85], [-3.68, 3.89, 7.37], [-1.14, 1.52, 7.57], [-2.31, 2.59, 8.4], [-14.85, 0.96, 8.81], [-4.33, 4.07, 9.34], [-5.25, 5.36, 10.09], [-2.87, 2.87, 10.47], [-3.6, 0.97, 11.09], [-1.71, 4.68, 10.89], [-4.07, 3.91, 11.96], [-1.44, 2.07, 11.98], [-2.14, 0.14, 12.5], [-0.46, 3.22, 12.88], [-1.44, 4.42, 13.72], [-4.61, 2.31, 14.11], [-2.85, 0.2, 14.5], [-3.82, 1.39, 15.35], [-2.14, 4.48, 15.72], [-2.85, 2.55, 16.25], [-0.21, 0.71, 16.26], [-2.64, 0.01, 17.21], [-0.72, 3.66, 17.23], [-1.43, 1.73, 17.75], [-4.69, 4.81, 18.13], [-4.95, 0.53, 18.97], [-3.9, 3.9, 19.36], [-2.13, 1.78, 19.75], [-3.11, 2.98, 20.6], [-0.71, 0.58, 20.97], [-2.13, 4.14, 21.5], [-4.44, 2.3, 21.51], [-1.94, 1.57, 22.51], [-4.8, 5.27, 22.43], [-0.68, 3.33, 22.91], [-3.21, 0.88, 23.5], [-4.36, 2.02, 24.28], [-2.18, 0.18, 24.81], [-1.65, 3.23, 24.75], [-2.34, 4.28, 25.93], [-5.29, 2.67, 26.09], [-1.84, 5.47, 27.12], [-1.53, 2.92, 27.18], [-14.99, 2.61, 6.59], [-11.85, 0.14, 6.85], [-13.56, 3.89, 7.37], [-11.02, 1.52, 7.57], [-12.19, 2.59, 8.4], [-9.91, 0.96, 8.81], [-14.2, 4.07, 9.34], [-15.13, 5.36, 10.09], [-12.75, 2.87, 10.47], [-13.47, 0.97, 11.09], [-11.59, 4.68, 10.89], [-13.95, 3.91, 11.96], [-11.31, 2.07, 11.98], [-12.02, 0.14, 12.5], [-10.34, 3.22, 12.88], [-11.31, 4.42, 13.72], [-14.49, 2.31, 14.11], [-12.73, 0.2, 14.5], [-13.7, 1.39, 15.35], [-12.02, 4.48, 15.72], [-12.73, 2.55, 16.25], [-10.09, 0.71, 16.26], [-12.52, 0.01, 17.21], [-10.6, 3.66, 17.23], [-11.3, 1.73, 17.75], [-14.57, 4.81, 18.13], [-14.82, 0.53, 18.97], [-13.77, 3.9, 19.36], [-12.01, 1.78, 19.75], [-12.98, 2.98, 20.6], [-10.59, 0.58, 20.97], [-12.01, 4.14, 21.5], [-14.31, 2.3, 21.51], [-11.73, 1.46, 22.7], [-14.78, 5.23, 22.38], [-10.58, 3.34, 22.93], [-13.16, 0.78, 23.46], [-14.16, 2.02, 24.24], [-13.62, 5.11, 24.77], [-11.21, 3.88, 24.85], [-12.4, 4.65, 25.98], [-0.56, 1.62, 25.88], [-11.25, 0.72, 26.78], [-11.65, 3.46, 27.18], [-7.44, 0.04, 39.49], [-7.45, 2.89, 39.24], [-3.31, 4.99, 38.14], [-8.03, 4.28, 38.05], [-3.84, 0.86, 37.27], [-4.3, 3.5, 37.22], [-6.47, 1.68, 36.85], [-6.68, 4.53, 36.78], [-5.14, 0.7, 35.74], [-5.6, 3.11, 35.68], [-4.75, 4.75, 34.8], [-4.23, 2.13, 34.69], [-6.48, 0.29, 34.4], [-6.99, 2.93, 34.32], [-3.37, 4.94, 33.36], [-8.06, 4.36, 33.28], [-3.74, 0.87, 32.34], [-4.25, 3.51, 32.25], [-6.48, 1.68, 31.97], [-6.68, 4.53, 31.88], [-5.12, 0.71, 30.94], [-5.62, 3.11, 30.86], [-4.77, 4.78, 29.87], [-4.27, 2.17, 29.84], [-6.45, 0.19, 29.53], [-6.95, 2.8, 29.41], [-3.37, 5.13, 28.58], [-8.14, 4.22, 28.51], [-3.6, 1.08, 27.59], [-3.84, 3.81, 26.98], [-2.97, 3.7, 39.49], [-2.27, 1.06, 39.24], [-12.95, 3.17, 38.14], [-2.85, 2.45, 38.05], [-14.19, 4.52, 37.27], [-13.94, 1.67, 37.22], [-2.01, 5.34, 36.85], [-1.51, 2.7, 36.78], [-0.68, 4.35, 35.74], [-0.42, 1.28, 35.68], [-14.39, 2.92, 34.8], [-13.87, 0.3, 34.69], [-2.02, 3.95, 34.4], [-1.81, 1.1, 34.32], [-13.01, 3.11, 33.36], [-2.88, 2.53, 33.28], [-14.07, 4.55, 32.35], [-13.87, 1.69, 32.25], [-1.99, 5.38, 32.01], [-1.48, 2.74, 31.91], [-0.64, 4.4, 30.97], [-0.41, 1.32, 30.9], [-14.4, 2.99, 29.92], [-13.9, 0.31, 29.79], [-2.07, 4.08, 29.65], [-1.83, 1.21, 29.52], [-13.0, 3.08, 28.54], [-2.84, 2.67, 28.47], [-13.8, 4.52, 27.34], [-13.82, 1.75, 27.38], [-12.61, 1.87, 39.49], [-12.63, 4.72, 39.24], [-7.77, 1.34, 38.14], [-12.49, 0.63, 38.05], [-9.02, 2.69, 37.27], [-9.48, 5.33, 37.22], [-11.65, 3.51, 36.85], [-11.15, 0.88, 36.78], [-10.32, 2.52, 35.74], [-10.77, 4.94, 35.68], [-9.21, 1.09, 34.8], [-9.41, 3.95, 34.69], [-11.66, 2.12, 34.4], [-12.16, 4.76, 34.32], [-7.83, 1.28, 33.36], [-12.52, 0.7, 33.28], [-8.91, 2.69, 32.36], [-9.43, 5.33, 32.26], [-11.66, 3.47, 31.98], [-11.13, 0.84, 31.9], [-10.3, 2.48, 30.97], [-10.79, 4.89, 30.89], [-9.17, 1.03, 29.91], [-9.43, 3.88, 29.87], [-11.64, 2.06, 29.55], [-12.17, 4.78, 29.49], [-7.86, 1.12, 28.54], [-12.57, 0.68, 28.44], [-8.85, 2.54, 27.57], [-9.31, 5.25, 27.37]], "relaxed_positions_A": [[-10.05, 2.61, 6.59], [-6.91, 0.14, 6.85], [-8.62, 3.89, 7.37], [-6.08, 1.52, 7.57], [-7.25, 2.59, 8.4], [-4.97, 0.96, 8.81], [-9.26, 4.07, 9.34], [-10.19, 5.36, 10.09], [-7.81, 2.87, 10.47], [-8.54, 0.97, 11.09], [-6.65, 4.68, 10.89], [-9.01, 3.91, 11.96], [-6.37, 2.07, 11.98], [-7.08, 0.14, 12.5], [-5.4, 3.22, 12.88], [-6.37, 4.42, 13.72], [-9.55, 2.31, 14.11], [-7.79, 0.2, 14.5], [-8.76, 1.39, 15.35], [-7.08, 4.48, 15.72], [-7.79, 2.55, 16.25], [-5.15, 0.71, 16.26], [-7.58, 0.01, 17.21], [-5.66, 3.66, 17.23], [-6.37, 1.73, 17.75], [-9.63, 4.81, 18.13], [-9.88, 0.53, 18.97], [-8.84, 3.9, 19.36], [-7.07, 1.78, 19.75], [-8.04, 2.98, 20.6], [-5.65, 0.58, 20.97], [-7.07, 4.14, 21.5], [-9.38, 2.3, 21.51], [-6.83, 1.53, 22.64], [-9.82, 5.24, 22.33], [-5.6, 3.34, 22.92], [-8.24, 0.81, 23.44], [-9.22, 2.03, 24.25], [-8.41, 5.03, 24.56], [-5.78, 4.24, 24.8], [-7.07, 5.07, 25.69], [-10.2, 2.42, 26.08], [-6.54, 1.14, 26.53], [-6.77, 4.03, 27.07], [-5.11, 2.61, 6.59], [-1.97, 0.14, 6.85], [-3.68, 3.89, 7.37], [-1.14, 1.52, 7.57], [-2.31, 2.59, 8.4], [-14.85, 0.96, 8.81], [-4.33, 4.07, 9.34], [-5.25, 5.36, 10.09], [-2.87, 2.87, 10.47], [-3.6, 0.97, 11.09], [-1.71, 4.68, 10.89], [-4.07, 3.91, 11.96], [-1.44, 2.07, 11.98], [-2.14, 0.14, 12.5], [-0.46, 3.22, 12.88], [-1.44, 4.42, 13.72], [-4.61, 2.31, 14.11], [-2.85, 0.2, 14.5], [-3.82, 1.39, 15.35], [-2.14, 4.48, 15.72], [-2.85, 2.55, 16.25], [-0.21, 0.71, 16.26], [-2.64, 0.01, 17.21], [-0.72, 3.66, 17.23], [-1.43, 1.73, 17.75], [-4.69, 4.81, 18.13], [-4.95, 0.53, 18.97], [-3.9, 3.9, 19.36], [-2.13, 1.78, 19.75], [-3.11, 2.98, 20.6], [-0.71, 0.58, 20.97], [-2.13, 4.14, 21.5], [-4.44, 2.3, 21.51], [-1.93, 1.57, 22.48], [-4.79, 5.25, 22.41], [-0.66, 3.33, 22.92], [-3.19, 0.85, 23.49], [-4.34, 1.97, 24.27], [-2.15, 0.16, 24.78], [-1.66, 3.23, 24.71], [-2.32, 4.28, 25.93], [-5.2, 2.57, 26.14], [-1.86, 5.52, 27.11], [-1.54, 2.97, 27.16], [-14.99, 2.61, 6.59], [-11.85, 0.14, 6.85], [-13.56, 3.89, 7.37], [-11.02, 1.52, 7.57], [-12.19, 2.59, 8.4], [-9.91, 0.96, 8.81], [-14.2, 4.07, 9.34], [-15.13, 5.36, 10.09], [-12.75, 2.87, 10.47], [-13.47, 0.97, 11.09], [-11.59, 4.68, 10.89], [-13.95, 3.91, 11.96], [-11.31, 2.07, 11.98], [-12.02, 0.14, 12.5], [-10.34, 3.22, 12.88], [-11.31, 4.42, 13.72], [-14.49, 2.31, 14.11], [-12.73, 0.2, 14.5], [-13.7, 1.39, 15.35], [-12.02, 4.48, 15.72], [-12.73, 2.55, 16.25], [-10.09, 0.71, 16.26], [-12.52, 0.01, 17.21], [-10.6, 3.66, 17.23], [-11.3, 1.73, 17.75], [-14.57, 4.81, 18.13], [-14.82, 0.53, 18.97], [-13.77, 3.9, 19.36], [-12.01, 1.78, 19.75], [-12.98, 2.98, 20.6], [-10.59, 0.58, 20.97], [-12.01, 4.14, 21.5], [-14.31, 2.3, 21.51], [-11.74, 1.48, 22.66], [-14.76, 5.23, 22.34], [-10.57, 3.34, 22.95], [-13.15, 0.78, 23.45], [-14.15, 2.01, 24.22], [-13.61, 5.08, 24.72], [-11.21, 3.9, 24.84], [-12.42, 4.66, 25.99], [-0.55, 1.66, 25.89], [-11.26, 0.74, 26.77], [-11.65, 3.47, 27.18], [-7.44, 0.07, 39.49], [-7.45, 2.91, 39.24], [-3.31, 5.02, 38.14], [-8.03, 4.3, 38.04], [-3.84, 0.89, 37.27], [-4.3, 3.52, 37.22], [-6.47, 1.7, 36.85], [-6.68, 4.56, 36.78], [-5.14, 0.72, 35.74], [-5.6, 3.13, 35.68], [-4.75, 4.77, 34.79], [-4.23, 2.15, 34.69], [-6.48, 0.32, 34.4], [-6.99, 2.95, 34.32], [-3.37, 4.96, 33.35], [-8.06, 4.38, 33.28], [-3.73, 0.9, 32.36], [-4.25, 3.54, 32.25], [-6.49, 1.7, 31.97], [-6.69, 4.55, 31.89], [-5.13, 0.73, 30.91], [-5.61, 3.12, 30.86], [-4.76, 4.82, 29.89], [-4.26, 2.18, 29.83], [-6.44, 0.22, 29.55], [-6.95, 2.8, 29.4], [-3.37, 5.17, 28.54], [-8.12, 4.23, 28.52], [-3.65, 1.15, 27.54], [-3.84, 3.86, 26.94], [-2.97, 3.72, 39.49], [-2.27, 1.08, 39.24], [-12.95, 3.19, 38.14], [-2.85, 2.48, 38.04], [-14.2, 4.54, 37.27], [-13.94, 1.7, 37.22], [-2.01, 5.36, 36.85], [-1.51, 2.73, 36.78], [-0.68, 4.37, 35.74], [-0.42, 1.3, 35.68], [-14.39, 2.94, 34.79], [-13.87, 0.32, 34.69], [-2.02, 3.97, 34.4], [-1.81, 1.13, 34.32], [-13.01, 3.13, 33.35], [-2.88, 2.55, 33.28], [-14.08, 4.57, 32.35], [-13.88, 1.72, 32.25], [-2.0, 5.4, 32.01], [-1.5, 2.76, 31.9], [-0.66, 4.42, 30.96], [-0.42, 1.34, 30.88], [-14.4, 3.0, 29.92], [-13.89, 0.32, 29.79], [-2.09, 4.13, 29.62], [-1.82, 1.25, 29.52], [-13.01, 3.08, 28.52], [-2.87, 2.71, 28.48], [-13.83, 4.53, 27.3], [-13.81, 1.76, 27.35], [-12.61, 1.9, 39.49], [-12.63, 4.74, 39.24], [-7.77, 1.36, 38.14], [-12.49, 0.65, 38.04], [-9.02, 2.72, 37.27], [-9.48, 5.35, 37.22], [-11.65, 3.53, 36.85], [-11.15, 0.9, 36.78], [-10.32, 2.55, 35.74], [-10.77, 4.96, 35.68], [-9.21, 1.12, 34.79], [-9.41, 3.98, 34.69], [-11.66, 2.14, 34.4], [-12.16, 4.78, 34.32], [-7.83, 1.3, 33.35], [-12.52, 0.72, 33.28], [-8.93, 2.71, 32.37], [-9.44, 5.35, 32.27], [-11.66, 3.5, 31.99], [-11.15, 0.85, 31.89], [-10.31, 2.5, 30.94], [-10.79, 4.91, 30.88], [-9.17, 1.05, 29.93], [-9.41, 3.9, 29.89], [-11.65, 2.1, 29.57], [-12.15, 4.78, 29.46], [-7.85, 1.12, 28.53], [-12.55, 0.7, 28.44], [-8.85, 2.55, 27.58], [-9.33, 5.25, 27.38]], "largest_force_eV_per_A": 0.053}, "notes_on_the_results": {"warnings": ["The Fermi level has reached r²SCAN's own conduction band, whose carriers hold it back, so the barriers are less sure. The edges are read just behind the relaxed atoms.", "The joined cell has rearranged, moving an atom of O in In₂Ge₂O₇ by 2.4 Å, and another search could end elsewhere."]}, "run_times": ["structure search with the learned potential PET-MAD and D3 (222 atoms): 629 s on 16 vCPUs (Intel Xeon).", "r²SCAN+rVV10 potentials and edges of a bulk crystal in our DFT code (11 atoms): 6 s on 16 vCPUs (AMD EPYC).", "HSE06 band edges of a bulk crystal in our DFT code (11 atoms): 14 s on 16 vCPUs (Intel Xeon).", "r²SCAN+rVV10 relaxation of a slab in our DFT code, 3 runs (90 to 222 atoms): 337 to 1,251 s each on 16 vCPUs (Intel Xeon).", "r²SCAN+rVV10 single point of a slab in our DFT code (222 atoms): 292 s on 60 vCPUs (Intel Xeon).", "r²SCAN+rVV10 single point of a slab in our DFT code, 2 runs (90 to 132 atoms): 69 to 184 s each on 16 vCPUs (Intel Xeon)."]}